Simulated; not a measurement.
{"series": "The (112)[1-10] symmetric tilt boundary in C11b crystals", "what_changes": "the crystal", "about": "These values are gathered from the members' own records, and the series may have further members that aren't given here. A pair of members is compared in the methods that have both. The methods disagree on it if two put it in opposite orders, each by more than any stated margin, and it's otherwise too close to tell if one is within that margin. Signs are counted likewise. A percentage is null where the mean size is within the margin. Agreement between methods doesn't show that they're right.", "quantities": [{"quantity": "the boundary's energy, in J/m²", "methods_and_checks": ["DFT at 0 K in the DFT code, on the lowest form that a search with potentials found, but for any that was set aside. r²SCAN relaxed it, and PBEsol and RPBE are single points, scaled to their own bulk volumes. The boundary has the crystal's own composition. The parted faces keep the boundary's repeat, with no larger reconstruction, and may keep part of the boundary. A larger repeat or a further search may find a weaker cut. Our energies of conducting compounds' boundaries have no lab check, as we found no usable measurement."], "members": [{"member": "MoSi2", "r²SCAN": 1.623, "PBEsol": 1.715, "RPBE": 1.503}, {"member": "WSi2", "r²SCAN": 1.663, "PBEsol": 1.726, "RPBE": 1.518}], "agreement": {"margin": 0.02, "all methods": {"on_each_member's_sign": {"agree": 2, "disagree": 0}, "on_each_pair's_order": {"agree": 0, "disagree": 0, "too_close_to_tell": 1}}, "PBEsol against r²SCAN": {"on_each_member's_sign": {"agree": 2, "disagree": 0}, "on_each_pair's_order": {"agree": 0, "disagree": 0, "too_close_to_tell": 1}, "mean_difference": 0.0775, "mean_absolute_difference_as_percent_of_the_mean_size": 4.7, "mean_absolute_difference_in_changes_between_members_as_percent_of_their_mean_size": 72.5}, "RPBE against r²SCAN": {"on_each_member's_sign": {"agree": 2, "disagree": 0}, "on_each_pair's_order": {"agree": 0, "disagree": 0, "too_close_to_tell": 1}, "mean_difference": -0.133, "mean_absolute_difference_as_percent_of_the_mean_size": 8.1, "mean_absolute_difference_in_changes_between_members_as_percent_of_their_mean_size": 62.5}}}, {"quantity": "the work of separation, in J/m²", "methods_and_checks": ["DFT at 0 K in the DFT code, on the lowest form that a search with potentials found, but for any that was set aside. r²SCAN relaxed it, and PBEsol and RPBE are single points, scaled to their own bulk volumes. The boundary has the crystal's own composition. The parted faces keep the boundary's repeat, with no larger reconstruction, and may keep part of the boundary. A larger repeat or a further search may find a weaker cut. Our energies of conducting compounds' boundaries have no lab check, as we found no usable measurement."], "members": [{"member": "MoSi2", "r²SCAN": 3.45, "PBEsol": 3.83, "RPBE": 2.93}, {"member": "WSi2", "r²SCAN": 3.43, "PBEsol": 3.8, "RPBE": 2.89}], "agreement": {"margin": 0.04, "all methods": {"on_each_member's_sign": {"agree": 2, "disagree": 0}, "on_each_pair's_order": {"agree": 0, "disagree": 0, "too_close_to_tell": 1}}, "PBEsol against r²SCAN": {"on_each_member's_sign": {"agree": 2, "disagree": 0}, "on_each_pair's_order": {"agree": 0, "disagree": 0, "too_close_to_tell": 1}, "mean_difference": 0.375, "mean_absolute_difference_as_percent_of_the_mean_size": 10.9, "mean_absolute_difference_in_changes_between_members_as_percent_of_their_mean_size": null}, "RPBE against r²SCAN": {"on_each_member's_sign": {"agree": 2, "disagree": 0}, "on_each_pair's_order": {"agree": 0, "disagree": 0, "too_close_to_tell": 1}, "mean_difference": -0.53, "mean_absolute_difference_as_percent_of_the_mean_size": 15.4, "mean_absolute_difference_in_changes_between_members_as_percent_of_their_mean_size": null}}}, {"quantity": "the excess volume, in Å³/Å²", "methods_and_checks": ["DFT at 0 K in the DFT code, on the lowest form that a search with potentials found, but for any that was set aside. r²SCAN relaxed it, and PBEsol and RPBE are single points, scaled to their own bulk volumes. The boundary has the crystal's own composition. The parted faces keep the boundary's repeat, with no larger reconstruction, and may keep part of the boundary. A larger repeat or a further search may find a weaker cut. Our energies of conducting compounds' boundaries have no lab check, as we found no usable measurement."], "members": [{"member": "MoSi2", "r²SCAN": 0.39}, {"member": "WSi2", "r²SCAN": 0.39}]}]}